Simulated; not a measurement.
{"property": "wetting of a surface by a metal: the energies of its first pseudomorphic layers", "metal": "Ti", "substrate": "Pt(111)", "series": ["Whole layers on Pt(111), by the metal", "Whole layers of Ti, by the substrate"], "slab": "The slab was cut from the bulk crystal, and its lowest 2 atoms are held. Its cell has 8 atoms.", "method": "Plane-wave PAW DFT, with a dipole correction, a 17×17 k-mesh and 0.15 eV of Gaussian smearing, from which the energies are extrapolated to none. r²SCAN+rVV10 (cutoff 570 eV) chose the structures. PBEsol (420 eV), rev-vdW-DF2 (420 eV) and RPBE (420 eV) relaxed those again wherever they give a value, with no wider search. Each of these has its own lattice constant. In the DFT code each final energy had a search for lower electronic states with collinear spins, which doesn't try every magnetic order. There is no spin–orbit, zero-point or thermal term, and no vibrations were calculated. The free atom is in each method's lowest state, which needn't be the real atom's.", "search": "Each layer has one atom in the face's smallest cell. It was relaxed from each deep hollow of the best stack so far. Each method then relaxed the best again from a shifted start with no symmetry, while the other places may be saddles. The buried layer began as the first, with its atom and the substrate's top one swapped. The face's smallest cell allows nothing with a longer period, such as a slightly denser or looser layer, a dislocation, a ripple, or an alloy or antiferromagnetic order within a layer, any of which could lie lower. The clean face is unreconstructed too, which favours wetting where the real one reconstructs.", "definitions": "A layer's energy is the best stack's with it less the best without it, for each atom, over the unstrained bulk metal. If the first is negative, a whole layer is lower than large islands on this bare surface, so the metal wets it in equilibrium. If it's positive, this pseudomorphic layer alone doesn't wet.", "known_errors": "This method missed our own mark against measurements. In r²SCAN+rVV10 the first layer's sign gave the observed growth in 29 of 35 pairs, and wrongly said 'wets' in 1 and 'does not wet' in 5, while guessing that metals alone are wetted gets 29. Most of the latter misses are cobalt's. Real growth needn't be in equilibrium, and no nitride or carbide was among those pairs. On twelve of their own faces, metals' layers, which should be zero, were within 0.04 eV of it (about 1% of their cohesive energies). The smallest cell can hold a layer that isn't stable. Growing a stack layer by layer can miss a lower one. ", "doubts": ["Some of these results are doubtful; see the notes after them."], "layers'_energies_over_the_bulk_metal_eV": {"layer 1": {"r²SCAN+rVV10": -0.71, "PBEsol": -0.62, "rev-vdW-DF2": -0.62, "RPBE": -0.51}, "layer 2": {"r²SCAN+rVV10": -0.13, "PBEsol": -0.13, "rev-vdW-DF2": -0.16, "RPBE": -0.11}, "layer 3": {"r²SCAN+rVV10": 0.18, "PBEsol": 0.14, "rev-vdW-DF2": 0.13, "RPBE": 0.15}}, "agreement_on_the_sign": {"layer 1": "all 4 methods agree", "layer 2": "all 4 methods agree", "layer 3": "all 4 methods agree"}, "first_layer's_change_of_the_surface_energy_J_per_m2": {"r²SCAN+rVV10": -1.7, "PBEsol": -1.48, "rev-vdW-DF2": -1.47, "RPBE": -1.19}, "first_layer's_binding_against_free_atoms_eV": {"r²SCAN+rVV10": 5.58, "PBEsol": 6.44, "rev-vdW-DF2": 6.01, "RPBE": 5.33}, "first_layer_buried_under_the_substrate's_top_layer_over_lying_on_it_eV": {"r²SCAN+rVV10": -1.48, "PBEsol": -1.5, "rev-vdW-DF2": -1.5, "RPBE": -1.51}, "free_atom's_unpaired_electrons": {"r²SCAN+rVV10": 4.0, "PBEsol": 4.0, "rev-vdW-DF2": 3.5, "RPBE": 3.7}, "bulk_metal_cohesive_energy_eV": {"r²SCAN+rVV10": 4.88, "PBEsol": 5.82, "rev-vdW-DF2": 5.38, "RPBE": 4.81}, "in_r²SCAN+rVV10": {"surface_cell_ang": [[2.776, 0.0], [1.388, 2.404]], "bulk_metal": "hcp, with a = 2.928 Å and c = 4.625 Å", "principal_strains_of_the_layers_percent": {"against its own hcp (0001)": [-5.2, -5.2]}, "clean_slab": {"work_function_eV": 5.82}, "with 1 layer": {"neighbours_beneath_from_the_first_layer_up": ["3 Pt at 2.67 Å, and straight above Pt at a depth of 6.81 Å"], "top_layer's_other_places_over_this_one_eV": {"3 Pt at 2.67 Å, and straight above Pt at a depth of 4.51 Å": 0.01}, "bader_charges_from_the_first_layer_up_e": [0.57], "Hirshfeld_moments_from_the_first_layer_up_muB": [1.27], "top_layer's_d_band_centre_within_-10_to_8_eV_of_the_Fermi_level_eV": 1.17, "work_function_eV": 4.39, "atoms_ang": ["Pt 1.388 0.801 2.000", "Pt 2.776 1.603 4.266", "Pt -0.001 0.000 6.521", "Pt 1.386 0.800 8.779", "Pt 2.774 1.602 11.042", "Pt -0.004 -0.002 13.312", "Pt 1.383 0.799 15.609", "Pt 2.770 1.599 17.994", "Ti 4.158 2.400 20.127"]}, "with 2 layers": {"neighbours_beneath_from_the_first_layer_up": ["3 Pt at 2.67 Å, and straight above Pt at a depth of 6.83 Å", "3 Ti at 2.76 Å, and straight above Pt at a depth of 6.78 Å"], "top_layer's_other_places_over_this_one_eV": {"3 Ti at 2.76 Å, and straight above Pt at a depth of 4.40 Å": 0.05}, "Hirshfeld_moments_from_the_first_layer_up_muB": [0.16, -1.22], "top_layer's_d_band_centre_within_-10_to_8_eV_of_the_Fermi_level_eV": 1.34, "work_function_eV": 4.25, "atoms_ang": ["Pt 1.388 0.801 2.000", "Pt 2.776 1.603 4.266", "Pt -0.001 0.000 6.521", "Pt 1.387 0.802 8.780", "Pt 2.775 1.603 11.044", "Pt -0.001 0.001 13.316", "Pt 1.388 0.803 15.612", "Pt 2.776 1.605 18.010", "Ti 4.164 2.406 20.142", "Ti 5.551 3.208 22.388"]}, "with 3 layers": {"neighbours_beneath_from_the_first_layer_up": ["3 Pt at 2.67 Å, and straight above Pt at a depth of 6.83 Å", "3 Ti at 2.85 Å, and straight above Pt at a depth of 6.89 Å", "3 Ti at 2.85 Å, and straight above Ti at a depth of 4.71 Å"], "top_layer's_other_places_over_this_one_eV": {"3 Ti at 2.85 Å, and straight above Pt at a depth of 6.83 Å": 0.01}, "Hirshfeld_moments_from_the_first_layer_up_muB": [-0.07, 0.02, -1.19], "top_layer's_d_band_centre_within_-10_to_8_eV_of_the_Fermi_level_eV": 1.33, "work_function_eV": 4.31, "atoms_ang": ["Pt 1.388 0.801 2.000", "Pt 2.776 1.603 4.266", "Pt 0.000 0.000 6.521", "Pt 1.388 0.801 8.779", "Pt 2.776 1.603 11.042", "Pt 0.001 0.001 13.312", "Pt 1.390 0.803 15.607", "Pt 2.779 1.605 18.002", "Ti 4.168 2.407 20.141", "Ti 5.556 3.209 22.494", "Ti 8.332 4.812 24.855"]}, "with the buried layer": {"top_atoms_ang": ["Pt 0.008 0.002 13.340", "Pt 1.398 0.804 15.722", "Ti 2.786 1.606 17.878", "Pt 5.562 3.208 20.011"]}}, "notes_on_the_results": {"doubts": ["The clean slab is magnetic in r²SCAN+rVV10, which may be an artefact, and the energies there include whatever of that magnetism the metal quenches."]}, "run_times": ["r²SCAN+rVV10 relaxation of a bulk metal in the DFT code, 2 runs (1 to 2 atoms): 10 to 18 s each on 8 vCPUs (AMD EPYC).", "r²SCAN+rVV10 relaxation of a clean slab (8 atoms): 158 s on 16 vCPUs (AMD EPYC).", "r²SCAN+rVV10 relaxation of whole layers, with the search for lower states, in the DFT code, 8 runs (9 to 11 atoms): 380 to 1,201 s each on 8 vCPUs (AMD EPYC).", "r²SCAN+rVV10 relaxation of whole layers from a shifted start, with no symmetry, in the DFT code, 4 runs (9 to 11 atoms): 125 to 532 s each on 8 vCPUs (AMD EPYC, Intel Xeon).", "PBEsol relaxation of a bulk metal in the DFT code, 2 runs (1 to 2 atoms): 7 to 9 s each on 8 vCPUs (AMD EPYC).", "PBEsol relaxation of a clean slab (8 atoms): 5 s on 16 vCPUs (AMD EPYC).", "PBEsol relaxation of whole layers, with the search for lower states, in the DFT code, 4 runs (9 to 11 atoms): 109 to 497 s each on 8 vCPUs (AMD EPYC).", "PBEsol relaxation of whole layers from a shifted start, with no symmetry, in the DFT code, 4 runs (9 to 11 atoms): 40 to 342 s each on 8 vCPUs (AMD EPYC).", "rev-vdW-DF2 relaxation of a bulk metal in the DFT code, 2 runs (1 to 2 atoms): 9 s each on 8 vCPUs (AMD EPYC).", "rev-vdW-DF2 relaxation of a clean slab (8 atoms): 6 s on 16 vCPUs (AMD EPYC).", "rev-vdW-DF2 relaxation of whole layers, with the search for lower states, in the DFT code, 4 runs (9 to 11 atoms): 100 to 311 s each on 8 vCPUs (AMD EPYC).", "rev-vdW-DF2 relaxation of whole layers from a shifted start, with no symmetry, in the DFT code, 4 runs (9 to 11 atoms): 57 to 297 s each on 8 vCPUs (AMD EPYC).", "RPBE relaxation of a bulk metal in the DFT code, 2 runs (1 to 2 atoms): 8 to 9 s each on 8 vCPUs (AMD EPYC).", "RPBE relaxation of a clean slab (8 atoms): 6 s on 16 vCPUs (AMD EPYC).", "RPBE relaxation of whole layers, with the search for lower states, in the DFT code, 4 runs (9 to 11 atoms): 115 to 262 s each on 8 vCPUs (AMD EPYC).", "RPBE relaxation of whole layers from a shifted start, with no symmetry, in the DFT code, 4 runs (9 to 11 atoms): 36 to 135 s each on 8 vCPUs (AMD EPYC).", "r²SCAN+rVV10 single point of a clean slab, with the search for lower states, in the DFT code (8 atoms): 169 s on 16 vCPUs (AMD EPYC).", "r²SCAN+rVV10 states of a free atom in the DFT code (1 atoms): 54 s on 8 vCPUs (AMD EPYC).", "PBEsol single point of a clean slab, with the search for lower states, in the DFT code (8 atoms): 36 s on 16 vCPUs (AMD EPYC).", "PBEsol states of a free atom in the DFT code (1 atoms): 24 s on 8 vCPUs (AMD EPYC).", "rev-vdW-DF2 single point of a clean slab, with the search for lower states, in the DFT code (8 atoms): 40 s on 16 vCPUs (AMD EPYC).", "rev-vdW-DF2 states of a free atom in the DFT code (1 atoms): 72 s on 8 vCPUs (AMD EPYC).", "RPBE single point of a clean slab, with the search for lower states, in the DFT code (8 atoms): 42 s on 16 vCPUs (AMD EPYC).", "RPBE states of a free atom in the DFT code (1 atoms): 65 s on 8 vCPUs (AMD EPYC)."]}